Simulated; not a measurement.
{"formula": "FrRb2Br3", "space_group": "P-3m1", "property": "effective masses", "method": {"name": "r²SCAN+rVV10 without spin–orbit coupling or phonons, as the bare bands' conductivity masses, averaged over each edge's carriers at 300 K", "program": "The DFT code and BoltzTraP2 26.3.1"}, "notes": ["A carrier's mass is the harmonic mean over directions.", "The distance to the next band is the least at one k-point, among the states within 0.1 eV of the edge.", "Spin–orbit coupling on its heavy atoms can change the masses markedly.", "The remaining notes are on the crystal's structure and ground state.", "Rough estimates, from structures that learned potentials relaxed, put some other structures of this formula higher, and DFT didn't calculate them.", "Nearly all the compounds of Fr from which the hull is built are copies of like elements' compounds, so a missing competing phase is likelier than usual.", "The gap of a halide in r²SCAN+rVV10 is typically 25 to 35% too narrow, by our tests.", "With spin–orbit coupling a gap in r²SCAN+rVV10 is usually too narrow, so it needn't be nearer the real one than the gap without."], "caution": "Some of these results are doubtful; see the notes after them.", "structure": {"cell": {"a": 4.935, "c": 12.275}, "sites": [["Fr", "1a", 0, 0, 0], ["Rb", "2d", "1/3", "2/3", 0.3431], ["Br", "1b", 0, 0, 0.5], ["Br", "2d", "1/3", "2/3", 0.8135]], "relaxed_in": "r²SCAN+rVV10", "starting_structure": "a guess, made by putting other elements into another crystal's structure, with its cell estimated from like compounds, by learned potentials and a fit to DFT's volumes"}, "values": {"electron_mass_mₑ": 0.38, "electron_masses_by_direction_mₑ": {"in the ab plane": 0.37, "along c": 0.4}, "electron_density_of_states_mass_mₑ": 0.37, "effective_density_of_conduction_states_at_300_K_per_cm3": 5.7e+18, "conduction_bottom_at": "Γ", "distance_to_the_next_conduction_band_eV": 1.34, "hole_mass_mₑ": 4.0, "hole_masses_by_direction_mₑ": {"in the ab plane": 3.9, "along c": 4.2}, "hole_density_of_states_mass_mₑ": 6.6, "effective_density_of_valence_states_at_300_K_per_cm3": 4.3e+20, "valence_top_at": "Γ", "distance_to_the_next_valence_band_eV": 0.0}, "ground_state": {"method": "r²SCAN+rVV10", "program": "dft", "energy_above_hull_meV_per_atom": 24, "magnetic_order": "none"}, "notes_on_the_results": {"on_the_method": {"known_error": "We have no test on bands as narrow as its holes', whose masses depend strongly on the functional, and whose real carriers often hop as small polarons, while in our tests the electrons' masses of 12 semiconductors were 8% off HSE06's."}}, "run_times": {"this_property": ["r²SCAN+rVV10 single point with band energies, 2 runs (6 atoms, 50 k-points): 13 s (bands at 31 k-points) and 17 s (bands at 37 k-points) on 4 vCPUs (Intel Xeon).", "r²SCAN+rVV10 single point with band energies, 4 runs (6 atoms, 50 k-points): from 11 s (bands at 154 k-points) to 25 s (bands at 320 k-points) on 16 vCPUs (Intel Xeon), summing to 66 s.", "BoltzTraP2, band interpolation and Boltzmann transport (6 atoms, 9 bands, 449 irreducible k-points): 13 s on 4 vCPUs (AMD EPYC).", "Together these used 20 vCPU-minutes."]}}